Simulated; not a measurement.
{"material": "I-42d ZnGeP₂(100) on Pnma BaI₂(100)", "family": "junctions of semiconductors and insulators", "design": {"substrate": "BaI2", "film": "ZnGeP2", "fit": 1}, "method": "One abrupt interface between two stoichiometric slabs in vacuum, at 0 K, with the film strained to the substrate. Indices are on the axes of each space group's standard setting. Each crystal was relaxed beforehand in r²SCAN+rVV10 in VASP. The learned potential PET-MAD ranked its faces and endings, and with D3 chose the arrangement, and but for magnetic metals and some other magnets set the film's thinning and inner displacements and each slab's far face, which DFT holds as they are. r²SCAN+rVV10 in our DFT code (PAW, 480 eV, dipole correction) relaxed up to 6 Å on each side of the interface, and the same atoms of each slab alone, for up to three pairs of endings. The values are those of the pair with the highest work of separation less the cost of its two cuts, which is the potential's less what the bare slabs gain in DFT. Band edges are those of the unstrained bulk crystals in HSE06, plus any spin–orbit shift from r²SCAN in VASP, lined up by the atoms' potentials in each slab's middle, and followed to the interface along any field there.", "check_against_measurements": {"summary": "The valence offsets were compared with published measurements on 103 pairs, whatever face was measured, and the conduction offsets on 40, many of them derived from measured gaps. They were 0.91 and 0.93 eV off (root mean square). Half of the valence offsets were within 0.38 eV, but 19 missed by over 1 eV, and the worst by 3.9 eV. Sorted afterwards, those with a face that is said to be made neutral by a partly filled plane, or with a warning of a field, did no better than predicting no change, and those with a gap of over 6 eV were about 1.2 eV off. The work and the dipole are unchecked. About a fifth of the library was added after this comparison: most of its magnets, ordered alloys and semimetals, every crystal of over 24 atoms, and those with Pr, Nd or a noble gas.", "properties": {"valence offset": {"bar": "missed, with a mean error in a change of 0.92 eV, against a bar of 0.35 and 1.76 for predicting no change", "least_change_taken_as_resolved": "0.95 eV"}, "conduction offset": {"bar": "missed, with a mean error in a change of 0.70 eV, against a bar of 0.35 and 1.42 for predicting no change", "least_change_taken_as_resolved": "0.95 eV"}}}, "warnings": ["Nothing tests how far the two crystals would react in time, or whether this interface could be grown. Other faces, endings or oxygen contents can give very different values."], "caution": "Some of these results are doubtful; see the notes after them.", "substrate": {"formula": "BaI2", "space_group": "Pnma", "lattice_lengths_A": [8.895, 5.285, 10.696], "face": "(100)", "cells_in_the_ending": 1, "outer_planes_before_relaxing": "I, I at 1.0 Å, Ba₂ at 2.0 Å, I at 2.9 Å", "on_the_relaxed_bare_face": "each element's outermost atom lies at a depth of 0.0 Å for I and 1.5 Å for Ba", "hse06_gap_eV": 3.9, "r2scan_rvv10_gap_without_spin_orbit_coupling_eV": 3.68, "spin_orbit_coupling_included": true, "bare_ionisation_energy_eV": 6.85, "bare_electron_affinity_eV": 2.96}, "film": {"formula": "ZnGeP2", "space_group": "I-42d", "lattice_lengths_A": [5.432, 5.432, 10.681], "face": "(100)", "cells_in_the_ending": 1, "outer_planes_before_relaxing": "P₂, Zn₂Ge₂ at 1.4 Å, P₄ at 2.7 Å (the cut goes through a plane of P₄, and leaves it partly filled, with P₂)", "on_the_relaxed_bare_face": "each element's outermost atom lies at a depth of 0.0 Å for P, 1.4 Å for Ge and 1.6 Å for Zn", "note": "The lattice lengths are the unstrained crystal's, and the bare levels the strained film's.", "hse06_gap_eV": 1.87, "r2scan_rvv10_gap_without_spin_orbit_coupling_eV": 1.39, "spin_orbit_coupling_included": true, "bare_ionisation_energy_eV": 5.58, "bare_electron_affinity_eV": 3.71}, "fit": "1 cell of ZnGeP₂(100) on 1 of BaI₂(100), with [010] along [010], in 56.5 Å² and 102 atoms; the film is strained by +0.1% and −2.7% in the plane and +1.3% along its normal", "values": {"valence_offset_eV": 1.55, "conduction_offset_eV": -0.48, "work_of_separation_J_per_m2": 0.63, "shortest_distance_across_A": 2.7, "interface_dipole_eV": 0.28, "alignment": "straddling (type I), with the lower conduction edge in ZnGeP₂ and the higher valence edge in ZnGeP₂"}, "standard_errors": {"work_of_separation_J_per_m2": 0.01, "valence_offset_eV": 0.01, "conduction_offset_eV": 0.01, "interface_dipole_eV": 0.21, "shortest_distance_across_A": 0.03}, "definitions": {"valence_offset_eV": "The film's valence edge less the substrate's.", "conduction_offset_eV": "The film's conduction edge less the substrate's.", "work_of_separation_J_per_m2": "The energy to part the interface into two relaxed slabs, with the film still strained.", "shortest_distance_across_A": "The shortest distance between an atom of the substrate and one of the film.", "interface_dipole_eV": "How far joining raises the film's levels against the substrate's, from where a common vacuum level puts them.", "standard_errors": "Rough allowances for tied endings, a field in a slab, charge in r²SCAN's bands or a semimetal's gap on the k-mesh. They aren't statistical, and leave out the method's own error."}, "search": ["the learned potential PET-MAD, with D3's dispersion, relaxed 64 placings of 4 pairs of endings, and has a work of separation of 0.65 J/m² for this one", "BaI₂ ends, before relaxing and in one cell of its face, in I, I at 1.0 Å, Ba₂ at 2.0 Å, I at 2.9 Å", "ZnGeP₂ ends, before relaxing and in one cell of its face, in P₂, Zn₂Ge₂ at 1.4 Å, P₄ at 2.7 Å (the cut goes through a plane of P₄, and leaves it partly filled, with P₂)"], "other_endings": ["in the same DFT with BaI₂ ending in I, I at 1.5 Å, Ba₂ at 2.5 Å, which ranks 0.01 J/m² behind: valence offset +1.57 eV, conduction offset −0.46 eV, dipole −0.13 eV and work of separation 0.62 J/m², with a bare ionisation energy of 7.28 eV for BaI₂ and Zn–I nearest across (its joined cell's furthest atom, of P, moved 0.92 Å)", "in the same DFT with ZnGeP₂ ending in ZnGe, P₄ at 1.4 Å, Zn₂Ge₂ at 2.7 Å (the cut goes through a plane of Zn₂Ge₂, and leaves it partly filled, with ZnGe), which ranks 0.43 J/m² behind: valence offset +2.29 eV, conduction offset +0.26 eV, dipole +0.30 eV and work of separation 0.32 J/m², with a bare ionisation energy of 4.87 eV for ZnGeP₂ and Zn–I nearest across (its joined cell's furthest atom, of P, moved 0.88 Å)", "another pair of endings ties with the first, in this ranking or in the potential's alone, so its values could have come first"], "bonding": "shortest distance across 2.70 Å (Zn–I, the film's atom first); contacts within 1.17 times their covalent radii and 0.7 Å of both atoms' shortest: Zn–I 1.8 per nm² at 2.70 Å, P–Ba 3.5 per nm² at 3.26–3.48 Å", "structure": {"cell_A": [[5.285, 0.0, 0.0], [0.0, 10.696, 0.0], [0.0, 0.0, 60.48]], "symbols": "I I Ba Ba I I I I Ba Ba I I I I Ba Ba I I I I Ba Ba I I I I Ba Ba I I P P Zn Zn Ge Ge P P P P Zn Zn Ge Ge P P P P Zn Zn Ge Ge P P P P Zn Zn Ge Ge P P P P Zn Zn Ge Ge P P P P Zn Zn Ge Ge P P P P Zn Zn Ge Ge P P P P Zn Zn Ge Ge P P P P Zn Zn Ge Ge P P", "substrate_atoms": 30, "positions_from_the_learned_potential_A": [[1.31, 3.27, 6.81], [1.32, 9.8, 7.1], [1.32, 6.67, 8.64], [3.96, 1.34, 8.29], [3.97, 4.68, 9.46], [3.97, 8.88, 10.34], [1.32, 1.71, 10.91], [1.32, 6.1, 12.01], [1.32, 9.42, 12.94], [3.96, 4.07, 12.98], [3.96, 0.75, 13.91], [3.96, 7.14, 14.95], [1.32, 3.55, 15.42], [1.32, 9.95, 16.46], [1.32, 6.63, 17.39], [3.96, 1.28, 17.42], [3.96, 4.6, 18.36], [3.96, 8.9, 19.39], [1.32, 1.8, 19.87], [1.32, 6.1, 20.91], [1.32, 9.42, 21.84], [3.96, 4.07, 21.87], [3.96, 0.75, 22.8], [3.93, 7.06, 23.86], [1.28, 3.53, 24.45], [1.4, 9.98, 25.4], [1.24, 6.57, 26.22], [4.09, 1.4, 26.28], [3.65, 4.58, 27.8], [3.98, 8.32, 27.84], [2.79, 2.45, 53.67], [1.2, 0.85, 53.57], [3.97, 7.97, 51.94], [2.15, 4.08, 52.13], [4.55, 1.7, 52.22], [2.28, 9.83, 52.2], [3.28, 0.54, 50.68], [0.61, 8.72, 50.91], [0.4, 3.27, 50.9], [3.14, 5.94, 51.0], [1.84, 1.96, 49.53], [4.56, 9.9, 49.37], [1.78, 7.24, 49.57], [4.46, 4.64, 49.53], [0.52, 5.93, 48.17], [3.17, 3.29, 48.13], [3.13, 8.54, 48.14], [0.57, 0.6, 48.08], [4.5, 7.26, 46.75], [1.85, 4.6, 46.75], [4.49, 1.92, 46.75], [1.85, 9.93, 46.75], [3.17, 0.58, 45.41], [0.54, 8.6, 45.38], [0.52, 3.25, 45.38], [3.18, 5.93, 45.35], [1.85, 1.91, 44.0], [4.5, 9.95, 44.0], [1.85, 7.27, 44.0], [4.5, 4.59, 44.0], [0.53, 5.93, 42.65], [3.19, 3.25, 42.63], [3.16, 8.6, 42.63], [0.53, 0.58, 42.6], [4.5, 7.26, 41.25], [1.85, 4.6, 41.25], [4.49, 1.92, 41.25], [1.85, 9.93, 41.25], [3.17, 0.58, 39.9], [0.54, 8.6, 39.87], [0.52, 3.25, 39.87], [3.18, 5.93, 39.84], [1.85, 1.91, 38.5], [4.5, 9.95, 38.5], [1.85, 7.27, 38.5], [4.5, 4.59, 38.5], [0.53, 5.93, 37.15], [3.19, 3.25, 37.12], [3.16, 8.6, 37.12], [0.53, 0.58, 37.09], [4.5, 7.26, 35.74], [1.85, 4.6, 35.74], [4.49, 1.92, 35.74], [1.85, 9.93, 35.75], [3.13, 0.61, 34.44], [0.59, 8.52, 34.38], [0.52, 3.31, 34.36], [3.19, 5.92, 34.3], [1.86, 1.97, 33.01], [4.44, 9.89, 33.19], [1.92, 7.23, 32.89], [4.54, 4.65, 32.91], [0.57, 5.96, 31.39], [3.27, 3.25, 31.61], [3.15, 8.72, 31.66], [0.46, 0.51, 31.87], [4.89, 7.9, 30.33], [1.68, 4.16, 30.21], [4.44, 1.67, 30.37], [1.44, 9.72, 30.39], [2.49, 0.79, 29.08], [0.9, 2.35, 28.88]], "relaxed_positions_A": [[1.31, 3.27, 6.81], [1.32, 9.8, 7.1], [1.32, 6.67, 8.64], [3.96, 1.34, 8.29], [3.97, 4.68, 9.46], [3.97, 8.88, 10.34], [1.32, 1.71, 10.91], [1.32, 6.1, 12.01], [1.32, 9.42, 12.94], [3.96, 4.07, 12.98], [3.96, 0.75, 13.91], [3.96, 7.14, 14.95], [1.32, 3.55, 15.42], [1.32, 9.95, 16.46], [1.32, 6.63, 17.39], [3.96, 1.28, 17.42], [3.96, 4.6, 18.36], [3.96, 8.9, 19.39], [1.32, 1.8, 19.87], [1.32, 6.1, 20.91], [1.32, 9.42, 21.84], [3.96, 4.07, 21.87], [3.96, 0.75, 22.8], [3.94, 7.1, 23.81], [1.29, 3.54, 24.38], [1.39, 9.98, 25.39], [1.25, 6.56, 26.24], [4.08, 1.38, 26.3], [3.74, 4.58, 27.68], [3.98, 8.33, 27.83], [2.78, 2.46, 53.67], [1.2, 0.86, 53.57], [3.97, 7.99, 51.94], [2.14, 4.09, 52.14], [4.55, 1.72, 52.23], [2.27, 9.84, 52.2], [3.27, 0.56, 50.68], [0.61, 8.74, 50.92], [0.4, 3.28, 50.9], [3.14, 5.95, 51.0], [1.83, 1.98, 49.53], [4.56, 9.91, 49.38], [1.78, 7.25, 49.58], [4.46, 4.65, 49.53], [0.51, 5.94, 48.17], [3.17, 3.3, 48.13], [3.13, 8.55, 48.14], [0.56, 0.62, 48.08], [4.49, 7.27, 46.75], [1.85, 4.61, 46.75], [4.49, 1.93, 46.76], [1.85, 9.95, 46.76], [3.17, 0.59, 45.41], [0.54, 8.62, 45.38], [0.51, 3.27, 45.38], [3.17, 5.94, 45.35], [1.85, 1.92, 44.0], [4.49, 9.96, 44.0], [1.85, 7.28, 44.0], [4.49, 4.6, 44.0], [0.52, 5.94, 42.66], [3.18, 3.27, 42.63], [3.16, 8.61, 42.63], [0.53, 0.59, 42.6], [4.49, 7.27, 41.25], [1.85, 4.61, 41.25], [4.49, 1.93, 41.25], [1.85, 9.95, 41.25], [3.17, 0.59, 39.9], [0.54, 8.62, 39.88], [0.51, 3.27, 39.88], [3.17, 5.94, 39.85], [1.85, 1.92, 38.5], [4.49, 9.96, 38.5], [1.85, 7.28, 38.5], [4.49, 4.6, 38.5], [0.52, 5.94, 37.15], [3.18, 3.27, 37.12], [3.16, 8.61, 37.12], [0.53, 0.59, 37.1], [4.49, 7.27, 35.75], [1.85, 4.61, 35.75], [4.49, 1.93, 35.75], [1.85, 9.95, 35.75], [3.13, 0.62, 34.43], [0.59, 8.53, 34.37], [0.52, 3.31, 34.35], [3.19, 5.93, 34.31], [1.85, 1.96, 33.0], [4.43, 9.9, 33.19], [1.92, 7.24, 32.9], [4.53, 4.66, 32.92], [0.56, 5.96, 31.41], [3.26, 3.26, 31.62], [3.15, 8.72, 31.65], [0.44, 0.51, 31.86], [4.89, 7.9, 30.33], [1.62, 4.15, 30.28], [4.43, 1.69, 30.38], [1.44, 9.72, 30.39], [2.52, 0.8, 29.1], [0.92, 2.36, 28.88]], "largest_force_eV_per_A": 0.019}, "notes_on_the_results": {"known_limit": "Our DFT code often warns that a k-mesh, which is shifted off Γ, lacks the crystal's symmetry. For 107 bulk crystals with that warning, the HSE06 gaps were within 0.1 eV of VASP's. Its effect on the slabs is untested. ", "warnings": ["ZnGeP₂'s bare levels, and so the dipole, are those of its partly filled plane, and may be far from a real surface's. So may the line-up, where the crystals hardly bond."]}, "run_times": ["structure search with the learned potential PET-MAD and D3 (102 atoms): 274 s on 16 vCPUs (Intel Xeon).", "r²SCAN+rVV10 potentials and edges of a bulk crystal in our DFT code, 2 runs (8 to 12 atoms): 5 to 6 s each on 16 vCPUs (AMD EPYC).", "HSE06 band edges of a bulk crystal in our DFT code, 2 runs (8 to 12 atoms): 20 to 21 s each on 16 vCPUs (AMD EPYC).", "r²SCAN+rVV10 relaxation of a slab in our DFT code, 7 runs (30 to 102 atoms): 46 to 617 s each on 16 vCPUs (Intel Xeon).", "r²SCAN+rVV10 single point of a slab in our DFT code, 7 runs (30 to 102 atoms): 18 to 142 s each on 16 vCPUs (Intel Xeon)."]}